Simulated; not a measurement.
{"title": "Ordered monolayers of R–COOH (R = 11-aminoundecyl) on bare Ru(0001)", "method": "Plane-wave PAW DFT in VASP 6.6.1, at 0 K with no vibrations. rev-vdW-DF2 relaxed the structures, and r²SCAN+rVV10, optB88-vdW and BEEF-vdW are single points on those. The three vdW-DFs use VASP's recommended PAW datasets at 500 eV, and r²SCAN+rVV10 harder ones at 600 eV. The single points have real-space projectors, a dipole correction and on a metal a finer mesh of k-points than the relaxations. Smearing is Gaussian, of 0.15 eV on a metal and otherwise 0.03, and energies are extrapolated to none. At each density, rigid molecules with extended chains were packed from random starts, the learned potential PET-MAD-S with D3 relaxed and varied the best of those, and DFT relaxed the lowest few. The free molecule is the lowest of up to four conformers, with its chain extended.", "known_errors": "This kind of calculation missed our marks against measured monolayers, each of which was compared at its measured density, or else at the one with the lowest energy per molecule. For 33 layers the change of work function was off by 0.5 to 0.6 eV (69 to 87%, by the functional), mostly too negative, which is about as poor as guessing one value. Only 8 of those were measured from a clean face, and there rev-vdW-DF2 was off by 0.4 eV (56%). The tilts of 22 were off by 23° (109%), mostly too large. The thicknesses of 13 were off by 18%, and the densities of 18 by 19%, both mostly too small. The energies are unchecked. A second, harder search of 55 random layers found a packing over 0.1 eV lower for 3 of them, by up to 0.3 eV (16%). It moved their changes of work function, which depend strongly on the packing, by about 0.14 eV (12%) on average, and by up to 1.6 eV. Finer k-points moved 16 layers' energies by at most 0.02 eV (0.3% on average). The layer is a perfect crystal with at most three molecules in its cell, on a flat face. So small a cell can space the heads unevenly, which overstates a layer's crowding. A real layer has disordered chains, domains and pinholes, and may rebuild the face, as thiolates do on Cu, Ag and Au by binding adatoms. The search started from the stated form of the head, with acidic protons free to move, so another form may be lower. No barrier to forming the layer, or to its falling apart, was calculated. The energies leave out the entropy that a gas loses on binding, and any solvent, so they don't by themselves say which density forms. ", "face": {"name": "bare Ru(0001)", "made": "The slab was cut from the bulk crystal, with 4 atomic layers. The lowest 2 are held at the bulk's places. It keeps the lattice constants of r²SCAN+rVV10, and was relaxed again in each layer's own cell."}, "molecule": {"formula": "C₁₂H₂₅NO₂", "smiles": "OC(=O)CCCCCCCCCCCN", "R": "11-aminoundecyl"}, "equation": "R–COOH → RCOO* + ½ H₂", "notation": "* marks what is on the face, and a negative energy is downhill from the clean face and the gas. A tilt is from the face's normal, and the thickness runs from the clean face's highest atom to each molecule's highest, both other than H, and is averaged over the cell's molecules. The change of work function is that of the vacuum level over the face, against that under the slab.", "layers": [{"molecules_per_nm²": 5.29, "area_per_molecule_Å²": 18.9, "molecules_in_the_cell": 1, "k_points": "10×10", "energy_of_the_equation_per_molecule_eV": {"rev-vdW-DF2": -2.22, "r²SCAN+rVV10": -2.37, "optB88-vdW": -2.69, "BEEF-vdW": -1.88}, "energy_per_area_in_rev-vdW-DF2_eV_per_nm²": -11.7, "change_of_work_function_eV": {"rev-vdW-DF2": -2.25, "r²SCAN+rVV10": -2.27, "optB88-vdW": -2.18, "BEEF-vdW": -2.01}, "work_function_of_the_clean_slab_eV": {"rev-vdW-DF2": 5.35, "r²SCAN+rVV10": 5.16, "optB88-vdW": 5.31, "BEEF-vdW": 5.23}, "tilt_of_each_tail_degrees": [5], "thickness_Å": 17.8, "gauche_bonds_within_the_cell's_tails": 0, "each_molecule's_bonds_to_the_face_Å": ["O–Ru 2.10, O–Ru 2.10"], "packings_relaxed_with_the_potential": 58, "DFT's_other_packings_above_it_eV_per_molecule": [0.0, 0.13]}, {"molecules_per_nm²": 4.54, "area_per_molecule_Å²": 22.0, "molecules_in_the_cell": 2, "k_points": "5×9", "energy_of_the_equation_per_molecule_eV": {"rev-vdW-DF2": -2.26, "r²SCAN+rVV10": -2.47, "optB88-vdW": -2.74, "BEEF-vdW": -1.7}, "energy_per_area_in_rev-vdW-DF2_eV_per_nm²": -10.2, "change_of_work_function_eV": {"rev-vdW-DF2": -2.45, "r²SCAN+rVV10": -2.48, "optB88-vdW": -2.39, "BEEF-vdW": -2.23}, "work_function_of_the_clean_slab_eV": {"rev-vdW-DF2": 5.34, "r²SCAN+rVV10": 5.16, "optB88-vdW": 5.32, "BEEF-vdW": 5.23}, "tilt_of_each_tail_degrees": [40, 40], "thickness_Å": 14.6, "gauche_bonds_within_the_cell's_tails": 0, "each_molecule's_bonds_to_the_face_Å": ["O–Ru 2.06, O–Ru 2.15", "O–Ru 2.07, O–Ru 2.14"], "packings_relaxed_with_the_potential": 80, "DFT's_other_packings_above_it_eV_per_molecule": [0.02, 0.03]}, {"molecules_per_nm²": 3.97, "area_per_molecule_Å²": 25.2, "molecules_in_the_cell": 1, "k_points": "8×9", "energy_of_the_equation_per_molecule_eV": {"rev-vdW-DF2": -2.26, "r²SCAN+rVV10": -2.42, "optB88-vdW": -2.74, "BEEF-vdW": -1.83}, "energy_per_area_in_rev-vdW-DF2_eV_per_nm²": -9.0, "change_of_work_function_eV": {"rev-vdW-DF2": -2.59, "r²SCAN+rVV10": -2.62, "optB88-vdW": -2.53, "BEEF-vdW": -2.38}, "work_function_of_the_clean_slab_eV": {"rev-vdW-DF2": 5.34, "r²SCAN+rVV10": 5.17, "optB88-vdW": 5.32, "BEEF-vdW": 5.23}, "tilt_of_each_tail_degrees": [46], "thickness_Å": 13.3, "gauche_bonds_within_the_cell's_tails": 0, "each_molecule's_bonds_to_the_face_Å": ["O–Ru 2.09, O–Ru 2.11"], "packings_relaxed_with_the_potential": 75, "DFT's_other_packings_above_it_eV_per_molecule": [0.04, 0.05]}], "between_the_densities": {"molecules_per_nm²_with_the_lowest_energy_per_molecule": {"rev-vdW-DF2": 3.97, "r²SCAN+rVV10": 4.54, "optB88-vdW": 4.54, "BEEF-vdW": 5.29}, "one_density_is_within_0.05_eV_of_the_lowest_in_every_method": false, "energy_of_each_added_molecule_eV": {"from 3.97 to 4.54 per nm²": {"rev-vdW-DF2": -2.2, "r²SCAN+rVV10": -2.8, "optB88-vdW": -2.8, "BEEF-vdW": -0.8}, "from 4.54 to 5.29 per nm²": {"rev-vdW-DF2": -2.0, "r²SCAN+rVV10": -1.8, "optB88-vdW": -2.4, "BEEF-vdW": -2.9}}, "note": "An added molecule's energy is a small difference between two layers, which magnifies their errors several times."}, "structure_of_one_layer": {"molecules_per_nm²": 4.54, "cell_Å": [[-9.44, 2.336, 0.0], [0.0, -4.671, 0.0], [0.0, 0.0, 42.0]], "atoms_Å": ["Ru -6.74 -0.78 1.00 held", "Ru -5.39 -1.56 3.13 held", "Ru -6.74 -0.78 5.28", "Ru -5.40 -1.57 7.30", "Ru -8.09 1.56 1.00 held", "Ru -6.74 0.78 3.13 held", "Ru -8.09 1.55 5.27", "Ru -6.75 0.77 7.33", "Ru -4.05 -0.78 1.00 held", "Ru -2.70 -1.56 3.13 held", "Ru -4.04 -0.79 5.27", "Ru -2.69 -1.59 7.39", "Ru -5.39 -3.11 1.00 held", "Ru -4.05 0.78 3.13 held", "Ru -5.39 -3.11 5.27", "Ru -4.03 0.77 7.33", "Ru -1.35 -0.78 1.00 held", "Ru 0.00 -1.56 3.13 held", "Ru -1.35 -0.78 5.27", "Ru -0.04 -1.55 7.30", "Ru -2.70 -3.11 1.00 held", "Ru -1.35 -3.89 3.13 held", "Ru -2.69 -3.12 5.28", "Ru -1.32 -3.91 7.31", "Ru 0.00 -3.11 1.00 held", "Ru -8.09 -1.56 3.13 held", "Ru -0.00 -3.12 5.27", "Ru -8.10 -1.55 7.38", "O -6.85 0.69 9.39", "C -7.62 -0.13 10.00", "O -8.09 -1.21 9.50", "C -8.07 0.32 11.37", "C -8.11 -0.74 12.47", "C -6.74 -1.11 13.03", "C -6.89 -1.99 14.28", "C -5.59 -2.35 14.99", "C -5.84 -3.21 16.22", "C -4.58 -3.59 17.00", "C -4.90 -4.48 18.20", "C -3.67 -4.87 19.03", "C -4.04 -5.76 20.22", "C -2.85 -6.17 21.07", "N -3.30 -6.99 22.21", "H -9.09 0.73 11.20", "H -7.43 1.17 11.66", "H -8.73 -0.35 13.29", "H -8.62 -1.63 12.08", "H -6.13 -1.62 12.26", "H -6.18 -0.19 13.30", "H -7.55 -1.46 14.99", "H -7.42 -2.92 14.01", "H -4.91 -2.89 14.29", "H -5.05 -1.42 15.28", "H -6.37 -4.14 15.91", "H -6.54 -2.68 16.90", "H -3.87 -4.10 16.33", "H -4.07 -2.67 17.35", "H -5.63 -3.98 18.86", "H -5.40 -5.40 17.84", "H -2.93 -5.39 18.39", "H -3.17 -3.95 19.40", "H -4.54 -6.67 19.85", "H -4.78 -5.22 20.85", "H -2.15 -6.78 20.47", "H -2.29 -5.25 21.38", "H -2.50 -7.36 22.73", "H -3.82 -6.41 22.87", "O -3.99 -3.79 9.39", "C -3.43 -2.84 10.04", "O -2.82 -1.85 9.51", "C -3.46 -2.99 11.54", "C -2.34 -3.94 12.01", "C -2.51 -4.35 13.48", "C -1.41 -5.29 13.98", "C -1.59 -5.71 15.45", "C -0.47 -6.62 15.96", "C -0.61 -7.01 17.43", "C 0.53 -7.90 17.92", "C 0.42 -8.30 19.39", "C 1.58 -9.18 19.85", "C 1.52 -9.56 21.32", "N 2.63 -10.46 21.67", "H -4.44 -3.43 11.80", "H -3.38 -2.01 12.03", "H -2.33 -4.83 11.36", "H -1.36 -3.44 11.87", "H -2.53 -3.45 14.12", "H -3.49 -4.84 13.60", "H -1.38 -6.20 13.34", "H -0.42 -4.81 13.86", "H -1.63 -4.80 16.08", "H -2.56 -6.21 15.57", "H 0.51 -6.11 15.81", "H -0.43 -7.53 15.34", "H -0.66 -6.10 18.05", "H -1.58 -7.53 17.58", "H 0.57 -8.82 17.30", "H 1.49 -7.38 17.76", "H 0.39 -7.39 20.02", "H -0.54 -8.83 19.56", "H 2.53 -8.64 19.66", "H 1.62 -10.10 19.24", "H 1.49 -8.63 21.92", "H 0.58 -10.11 21.52", "H 3.54 -9.98 21.57", "H 2.57 -10.73 22.66"]}, "run_times": ["rev-vdW-DF2 relaxation of a molecule in VASP, with the learned potential PET-MAD-S choosing the steps, 4 runs (40 atoms): 413 to 710 s each on 32 vCPUs (AMD EPYC).", "single points of a molecule in VASP, in rev-vdW-DF2, optB88-vdW, BEEF-vdW (40 atoms): 403 s on 32 vCPUs (AMD EPYC).", "single points of a molecule in VASP, in r²SCAN+rVV10 (40 atoms): 437 s on 32 vCPUs (AMD EPYC).", "rev-vdW-DF2 relaxation of a molecule in VASP, with the learned potential PET-MAD-S choosing the steps (2 atoms): 160 s on 8 vCPUs (AMD EPYC).", "single points of a molecule in VASP, in rev-vdW-DF2, optB88-vdW, BEEF-vdW (2 atoms): 206 s on 8 vCPUs (AMD EPYC).", "single points of a molecule in VASP, in r²SCAN+rVV10 (2 atoms): 183 s on 8 vCPUs (AMD EPYC).", "search over packings with the learned potential PET-MAD-S and D3, 2 runs (51 to 55 atoms): 199 to 294 s each on 16 vCPUs (Intel Xeon).", "rev-vdW-DF2 relaxation in VASP, with the learned potential PET-MAD-S choosing the steps, 9 runs (51 to 106 atoms): 883 to 3,517 s each on 32 vCPUs (AMD EPYC, Intel Xeon).", "rev-vdW-DF2 relaxation in VASP, with the learned potential PET-MAD-S choosing the steps, 8 runs (12 to 28 atoms): 755 to 3,980 s each on 16 vCPUs (AMD EPYC).", "single points in VASP, in rev-vdW-DF2, optB88-vdW, BEEF-vdW, 5 runs (51 to 106 atoms): 1,819 to 10,616 s each on 32 vCPUs (AMD EPYC).", "single points in VASP, in r²SCAN+rVV10, 6 runs (12 to 106 atoms): 1,396 to 6,303 s each on 32 vCPUs (AMD EPYC, Intel Xeon).", "single points in VASP, in rev-vdW-DF2, with spin, 3 runs (51 to 106 atoms): 748 to 1,817 s each on 32 vCPUs (AMD EPYC).", "single points in VASP, in rev-vdW-DF2, optB88-vdW, BEEF-vdW, 5 runs (12 to 28 atoms): 1,939 to 7,109 s each on 16 vCPUs (AMD EPYC).", "search over packings with the learned potential PET-MAD-S and D3 (106 atoms): 877 s on 32 vCPUs (AMD EPYC)."]}